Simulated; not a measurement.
{"series": "Adsorption of O2 on bare TiO₂ and SrTiO₃", "what_changes": "the form and face", "about": "These values are gathered from the members' own records, and the series may have further members that aren't given here. A pair of members is compared in the methods that have both. The methods disagree on it if two put it in opposite orders, each by more than any stated margin, and it's otherwise too close to tell if one is within that margin. Signs are counted likewise. A percentage is null where the mean size is within the margin. Agreement between methods doesn't show that they're right.", "quantities": [{"quantity": "adsorption energy, in eV", "methods_and_checks": ["Plane-wave PAW DFT, with one adsorbate in a periodic slab's cell. A learned potential proposed the poses, r²SCAN+rVV10 relaxed the best, and the other functionals took its lowest structure, which they relaxed again on metals and left as it was elsewhere, so another form may be lower in them. Each value is for the lowest structure found in which the adsorbate stays whole, counted from the clean slab and the free adsorbate, and is negative for binding. A member that reacted in every start, or in effect in its lowest structure, is missing. Reactions weren't searched for and no barrier was calculated, so a member with no remark on a lower product may be only metastable too. Members can also differ in their cell, as each one's coverage shows, and unlike surfaces in their slab's thickness and in how fully they're ended."], "members": [{"member": "bare rutile TiO₂(110)", "note": "0.9 per nm²; O bonded to the surface's Ti at 2.56 Å; its class is unchecked against measurements", "r²SCAN+rVV10": -0.28, "rev-vdW-DF2": -0.2, "RPBE-D3": -0.11, "HSE06-D3": -0.2, "ωB97M-V": -0.26}, {"member": "bare anatase TiO₂(101)", "note": "0.9 per nm²; O bonded to the surface's Ti at 2.59 Å; its class is unchecked against measurements", "r²SCAN+rVV10": -0.25, "rev-vdW-DF2": -0.17, "RPBE-D3": -0.09, "HSE06-D3": -0.17, "ωB97M-V": -0.22}, {"member": "bare anatase TiO₂(001)", "note": "0.8 per nm²; O partly bonded to the surface's Ti at 2.88 Å; counted from a metastable form of the clean slab; its class is unchecked against measurements", "r²SCAN+rVV10": -0.2, "rev-vdW-DF2": -0.13, "RPBE-D3": -0.06, "HSE06-D3": -0.12, "ωB97M-V": -0.15}, {"member": "bare tetragonal SrTiO₃(001), TiO₂-ended", "note": "0.8 per nm²; O bonded to the surface's Ti at 2.46 Å; its class is unchecked against measurements", "r²SCAN+rVV10": -0.25, "rev-vdW-DF2": -0.18, "RPBE-D3": -0.08, "HSE06-D3": -0.18, "ωB97M-V": -0.21}, {"member": "bare tetragonal SrTiO₃(001), SrO-ended", "note": "0.8 per nm²; O bonded to the surface's Sr at 2.89 Å; its class is unchecked against measurements", "r²SCAN+rVV10": -0.22, "rev-vdW-DF2": -0.26, "RPBE-D3": -0.18, "HSE06-D3": -0.05, "ωB97M-V": -0.05}], "agreement": {"margin": 0.05, "all methods": {"on_each_member's_sign": {"agree": 4, "disagree": 0, "too_close_to_tell": 1}, "on_each_pair's_order": {"agree": 0, "disagree": 4, "too_close_to_tell": 6}}, "rev-vdW-DF2 against r²SCAN+rVV10": {"on_each_member's_sign": {"agree": 5, "disagree": 0}, "on_each_pair's_order": {"agree": 1, "disagree": 1, "too_close_to_tell": 8}, "mean_difference": 0.052, "mean_absolute_difference_as_percent_of_the_mean_size": 28.3, "mean_absolute_difference_in_changes_between_members_as_percent_of_their_mean_size": null}, "RPBE-D3 against r²SCAN+rVV10": {"on_each_member's_sign": {"agree": 5, "disagree": 0}, "on_each_pair's_order": {"agree": 0, "disagree": 1, "too_close_to_tell": 9}, "mean_difference": 0.136, "mean_absolute_difference_as_percent_of_the_mean_size": 56.7, "mean_absolute_difference_in_changes_between_members_as_percent_of_their_mean_size": null}, "HSE06-D3 against r²SCAN+rVV10": {"on_each_member's_sign": {"agree": 4, "disagree": 0, "too_close_to_tell": 1}, "on_each_pair's_order": {"agree": 2, "disagree": 0, "too_close_to_tell": 8}, "mean_difference": 0.096, "mean_absolute_difference_as_percent_of_the_mean_size": 40.0, "mean_absolute_difference_in_changes_between_members_as_percent_of_their_mean_size": null}, "ωB97M-V against r²SCAN+rVV10": {"on_each_member's_sign": {"agree": 4, "disagree": 0, "too_close_to_tell": 1}, "on_each_pair's_order": {"agree": 2, "disagree": 0, "too_close_to_tell": 8}, "mean_difference": 0.062, "mean_absolute_difference_as_percent_of_the_mean_size": 25.8, "mean_absolute_difference_in_changes_between_members_as_percent_of_their_mean_size": null}}}]}